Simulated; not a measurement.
{"title": "Ordered monolayers of R–OH (R = dodecyl) on bare hexagonal La₂O₃(0001)", "method": "Plane-wave PAW DFT in VASP 6.6.1, at 0 K with no vibrations. rev-vdW-DF2 relaxed the structures, and r²SCAN+rVV10, optB88-vdW and BEEF-vdW are single points on those. The three vdW-DFs use VASP's recommended PAW datasets at 500 eV, and r²SCAN+rVV10 harder ones at 600 eV. The single points have real-space projectors, a dipole correction and on a metal a finer mesh of k-points than the relaxations. Smearing is Gaussian, of 0.15 eV on a metal and otherwise 0.03, and energies are extrapolated to none. At each density, rigid molecules with extended chains were packed from random starts, the learned potential PET-MAD-S with D3 relaxed and varied the best of those, and DFT relaxed the lowest few. The free molecule is the lowest of up to four conformers, with its chain extended. A second search on the potential began from the lowest arrangements of the heads and their protons that it had found with ethyl tails.", "known_errors": "This kind of calculation missed our marks against measured monolayers, each of which was compared at its measured density, or else at the one with the lowest energy per molecule. For 33 layers the change of work function was off by 0.5 to 0.6 eV (69 to 87%, by the functional), mostly too negative, which is about as poor as guessing one value. Only 8 of those were measured from a clean face, and there rev-vdW-DF2 was off by 0.4 eV (56%). The tilts of 22 were off by 23° (109%), mostly too large. The thicknesses of 13 were off by 18%, and the densities of 18 by 19%, both mostly too small. The energies are unchecked. A second, harder search of 55 random layers found a packing over 0.1 eV lower for 3 of them, by up to 0.3 eV (16%). It moved their changes of work function, which depend strongly on the packing, by about 0.14 eV (12%) on average, and by up to 1.6 eV. Finer k-points moved 16 layers' energies by at most 0.02 eV (0.3% on average). The layer is a perfect crystal with at most three molecules in its cell, on a flat face. So small a cell can space the heads unevenly, which overstates a layer's crowding. A real layer has disordered chains, domains and pinholes, and may rebuild the face, as thiolates do on Cu, Ag and Au by binding adatoms. The search started from the stated form of the head, with acidic protons free to move, so another form may be lower. No barrier to forming the layer, or to its falling apart, was calculated. The energies leave out the entropy that a gas loses on binding, and any solvent, so they don't by themselves say which density forms. ", "face": {"name": "bare hexagonal La₂O₃(0001)", "made": "The slab was cut from the bulk crystal, with 2 layers of five planes, of which the lowest is held. Its back is bare and relaxed. It keeps the lattice constants of r²SCAN+rVV10, and was relaxed again in each layer's own cell."}, "molecule": {"formula": "C₁₂H₂₆O", "smiles": "OCCCCCCCCCCCC", "R": "dodecyl"}, "equation": "R–OH → RO* + H*", "notation": "* marks what is on the face, and a negative energy is downhill from the clean face and the gas. The H* is on one of the face's anions. A tilt is from the face's normal, and the thickness runs from the clean face's highest atom to each molecule's highest, both other than H, and is averaged over the cell's molecules. The change of work function is that of the vacuum level over the face, against that under the slab. It leaves out band bending.", "layers": [{"molecules_per_nm²": 4.99, "area_per_molecule_Å²": 20.0, "molecules_in_the_cell": 2, "k_points": "3×3", "energy_of_the_equation_per_molecule_eV": {"rev-vdW-DF2": -1.88, "optB88-vdW": -2.37, "BEEF-vdW": -0.89}, "energy_per_area_in_rev-vdW-DF2_eV_per_nm²": -9.4, "thickness_Å": 12.7, "gauche_bonds_within_the_cell's_tails": 0, "each_molecule's_bonds_to_the_face_Å": ["O–La 2.47, O–La 2.49, O–La 2.74", "O–La 2.50, O–La 2.60, O–La 2.99"], "packings_relaxed_with_the_potential": 447, "DFT's_other_packings_above_it_eV_per_molecule": [0.0, 0.02], "notes_on_the_results": {"doubts": ["One of the face's O has moved by 1.1 Å under the layer, and the values include that change of the face."]}}, {"molecules_per_nm²": 3.74, "area_per_molecule_Å²": 26.7, "molecules_in_the_cell": 2, "k_points": "3×3", "energy_of_the_equation_per_molecule_eV": {"rev-vdW-DF2": -2.11, "optB88-vdW": -2.58, "BEEF-vdW": -1.54}, "energy_per_area_in_rev-vdW-DF2_eV_per_nm²": -7.9, "thickness_Å": 10.8, "gauche_bonds_within_the_cell's_tails": 0, "each_molecule's_bonds_to_the_face_Å": ["O–La 2.51, O–La 2.74, O–La 2.78", "O–La 2.51, O–La 2.74, O–La 2.78"], "packings_relaxed_with_the_potential": 452, "DFT's_other_packings_above_it_eV_per_molecule": [0.1, 0.1], "notes_on_the_results": {"doubts": ["One of the face's O has moved by 1.1 Å under the layer, and the values include that change of the face."]}}, {"molecules_per_nm²": 2.99, "area_per_molecule_Å²": 33.4, "molecules_in_the_cell": 2, "k_points": "2×3", "energy_of_the_equation_per_molecule_eV": {"rev-vdW-DF2": -2.01, "optB88-vdW": -2.47, "BEEF-vdW": -1.53}, "energy_per_area_in_rev-vdW-DF2_eV_per_nm²": -6.0, "thickness_Å": 9.2, "gauche_bonds_within_the_cell's_tails": 0, "each_molecule's_bonds_to_the_face_Å": ["O–La 2.44, O–La 2.56, O–La 2.92", "O–La 2.43, O–La 2.59"], "packings_relaxed_with_the_potential": 413, "DFT's_other_packings_above_it_eV_per_molecule": [0.11, 0.12], "notes_on_the_results": {"doubts": ["One of the face's O has moved by 2.2 Å under the layer, and the values include that change of the face."]}}], "between_the_densities": {"molecules_per_nm²_with_the_lowest_energy_per_molecule": {"rev-vdW-DF2": 3.74, "r²SCAN+rVV10": 3.74, "optB88-vdW": 3.74, "BEEF-vdW": 3.74}, "one_density_is_within_0.05_eV_of_the_lowest_in_every_method": true, "energy_of_each_added_molecule_eV": {"from 2.99 to 3.74 per nm²": {"rev-vdW-DF2": -2.5, "r²SCAN+rVV10": -2.9, "optB88-vdW": -3.0, "BEEF-vdW": -1.5}}, "note": "An added molecule's energy is a small difference between two layers, which magnifies their errors several times."}, "structure_of_one_layer": {"molecules_per_nm²": 4.99, "cell_Å": [[-5.893, -3.402, 0.0], [0.0, -6.805, 0.0], [0.0, 0.0, 48.0]], "atoms_Å": ["O -1.97 -5.67 1.00 held", "La -3.93 -4.54 1.60 held", "O -3.93 -6.80 3.11 held", "La -1.97 -5.67 4.59 held", "O -3.93 -4.54 5.24 held", "O -1.99 -5.62 7.03", "La -3.93 -4.57 7.73", "O -3.66 -7.03 9.35", "La -2.06 -5.50 10.82", "O -4.20 -4.31 10.23", "O -0.00 -2.27 1.00 held", "La -1.97 -1.14 1.60 held", "O -1.97 -3.40 3.11 held", "La -0.00 -2.27 4.59 held", "O -1.97 -1.14 5.24 held", "O 0.05 -2.28 7.04", "La -1.97 -1.16 7.69", "O -1.64 -3.17 9.35", "La 0.14 -2.60 11.00", "O -1.37 -0.86 11.82", "O -3.93 -2.27 1.00 held", "La -0.00 -4.54 1.60 held", "O -0.00 -6.80 3.11 held", "La -3.93 -2.27 4.59 held", "O -0.00 -4.54 5.24 held", "O -3.97 -2.32 7.09", "La -0.01 -4.53 7.72", "O -0.44 0.13 9.06", "La -3.58 -2.11 10.87", "O 0.16 -4.88 11.13", "O -2.10 -3.52 12.29", "C -2.46 -3.38 13.64", "C -3.97 -3.31 13.87", "C -4.28 -3.30 15.36", "C -5.76 -3.26 15.70", "C -6.00 -3.28 17.21", "C -7.47 -3.27 17.61", "C -7.67 -3.29 19.12", "C -9.14 -3.28 19.55", "C -9.32 -3.29 21.07", "C -10.78 -3.28 21.51", "C -10.96 -3.29 23.03", "C -12.42 -3.29 23.46", "H -2.00 -2.46 14.08", "H -2.05 -4.21 14.24", "H -4.44 -4.18 13.38", "H -4.43 -2.41 13.42", "H -3.77 -2.43 15.83", "H -3.81 -4.19 15.83", "H -6.23 -2.36 15.26", "H -6.28 -4.12 15.23", "H -5.48 -2.42 17.67", "H -5.51 -4.18 17.64", "H -7.99 -4.14 17.15", "H -7.97 -2.38 17.18", "H -7.17 -4.18 19.55", "H -7.15 -2.42 19.57", "H -9.64 -2.39 19.12", "H -9.66 -4.15 19.11", "H -8.80 -2.42 21.51", "H -8.81 -4.18 21.49", "H -11.31 -4.15 21.07", "H -11.29 -2.40 21.09", "H -10.45 -4.17 23.45", "H -10.44 -2.42 23.46", "H -12.94 -2.40 23.07", "H -12.53 -3.29 24.55", "H -12.96 -4.16 23.06", "O -3.81 0.38 12.51", "C -3.74 0.19 13.91", "C -5.13 0.15 14.56", "C -5.17 0.10 16.10", "C -6.60 0.13 16.66", "C -6.74 0.11 18.19", "C -8.20 0.13 18.65", "C -8.40 0.11 20.17", "C -9.87 0.12 20.60", "C -10.07 0.11 22.12", "C -11.54 0.12 22.55", "C -11.74 0.11 24.08", "C -13.20 0.12 24.51", "H -3.15 0.99 14.39", "H -3.21 -0.76 14.17", "H -5.69 -0.71 14.13", "H -5.68 1.05 14.22", "H -4.61 0.96 16.51", "H -4.65 -0.80 16.46", "H -7.13 1.01 16.26", "H -7.16 -0.74 16.25", "H -6.21 0.98 18.62", "H -6.23 -0.77 18.60", "H -8.73 -0.74 18.21", "H -8.71 1.01 18.22", "H -7.90 -0.77 20.59", "H -7.88 0.98 20.61", "H -10.37 1.01 20.17", "H -10.39 -0.75 20.15", "H -9.56 0.98 22.56", "H -9.57 -0.77 22.55", "H -12.06 -0.75 22.11", "H -12.05 1.00 22.12", "H -11.23 -0.77 24.50", "H -11.22 0.99 24.51", "H -13.74 1.01 24.15", "H -13.29 0.11 25.61", "H -13.74 -0.76 24.13", "H -5.59 -3.57 9.67", "H -1.63 -0.84 12.76"]}, "run_times": ["rev-vdW-DF2 relaxation of a molecule in VASP, with the learned potential PET-MAD-S choosing the steps, 2 runs (39 atoms): 307 to 348 s each on 32 vCPUs (AMD EPYC).", "single points of a molecule in VASP, in rev-vdW-DF2, optB88-vdW, BEEF-vdW (39 atoms): 486 s on 32 vCPUs (AMD EPYC).", "single points of a molecule in VASP, in r²SCAN+rVV10 (39 atoms): 448 s on 32 vCPUs (AMD EPYC).", "search over packings with the learned potential PET-MAD-S and D3, 21 runs (48 to 128 atoms): 273 to 1,674 s each on 32 vCPUs (AMD EPYC, Intel Xeon).", "rev-vdW-DF2 relaxation in VASP, with the learned potential PET-MAD-S choosing the steps, 9 runs (108 to 128 atoms): 1,153 to 4,118 s each on 32 vCPUs (AMD EPYC, Intel Xeon).", "rev-vdW-DF2 relaxation in VASP, with the learned potential PET-MAD-S choosing the steps, 7 runs (30 to 50 atoms): 948 to 5,591 s each on 16 vCPUs (AMD EPYC, Intel Xeon).", "single points in VASP, in rev-vdW-DF2, optB88-vdW, BEEF-vdW, 3 runs (108 to 128 atoms): 913 to 1,834 s each on 32 vCPUs (AMD EPYC, Intel Xeon).", "single points in VASP, in r²SCAN+rVV10, 6 runs (30 to 128 atoms): 832 to 4,712 s each on 32 vCPUs (AMD EPYC, Intel Xeon).", "single points in VASP, in rev-vdW-DF2, with spin, 3 runs (108 to 128 atoms): 1,084 to 1,801 s each on 32 vCPUs (AMD EPYC, Intel Xeon).", "single points in VASP, in rev-vdW-DF2, optB88-vdW, BEEF-vdW, 3 runs (30 to 50 atoms): 2,326 to 3,701 s each on 16 vCPUs (AMD EPYC)."]}